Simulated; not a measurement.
{"material": "P6₃mc ZnO(0001)A on P-3m1 SnS₂(0001)", "family": "junctions of semiconductors and insulators", "design": {"substrate": "SnS2", "film": "ZnO", "fit": 1}, "method": "One abrupt interface between two stoichiometric slabs in vacuum, at 0 K, with the film strained to the substrate. Indices are on the axes of each space group's standard setting. Each crystal was relaxed beforehand in r²SCAN+rVV10 in VASP. The learned potential PET-MAD ranked its faces and endings, and with D3 chose the arrangement, and but for magnetic metals and some other magnets set the film's thinning and inner displacements and each slab's far face, which DFT holds as they are. r²SCAN+rVV10 in our DFT code (PAW, 480 eV, dipole correction) relaxed up to 6 Å on each side of the interface, and the same atoms of each slab alone, for up to three pairs of endings. The values are those of the pair with the highest work of separation less the cost of its two cuts, which is the potential's less what the bare slabs gain in DFT. Band edges are those of the unstrained bulk crystals in HSE06, plus any spin–orbit shift from r²SCAN in VASP, lined up by the atoms' potentials in each slab's middle, and followed to the interface along any field there.", "check_against_measurements": {"summary": "The valence offsets were compared with published measurements on 103 pairs, whatever face was measured, and the conduction offsets on 40, many of them derived from measured gaps. They were 0.91 and 0.93 eV off (root mean square). Half of the valence offsets were within 0.38 eV, but 19 missed by over 1 eV, and the worst by 3.9 eV. Sorted afterwards, those with a face that is said to be made neutral by a partly filled plane, or with a warning of a field, did no better than predicting no change, and those with a gap of over 6 eV were about 1.2 eV off. The work and the dipole are unchecked. About a fifth of the library was added after this comparison: most of its magnets, ordered alloys and semimetals, every crystal of over 24 atoms, and those with Pr, Nd or a noble gas.", "properties": {"valence offset": {"bar": "missed, with a mean error in a change of 0.92 eV, against a bar of 0.35 and 1.76 for predicting no change", "least_change_taken_as_resolved": "0.95 eV"}, "conduction offset": {"bar": "missed, with a mean error in a change of 0.70 eV, against a bar of 0.35 and 1.42 for predicting no change", "least_change_taken_as_resolved": "0.95 eV"}}}, "warnings": ["Nothing tests how far the two crystals would react in time, or whether this interface could be grown. Other faces, endings or oxygen contents can give very different values."], "caution": "Some of these results are doubtful; see the notes after them.", "substrate": {"formula": "SnS2", "space_group": "P-3m1", "lattice_lengths_A": [3.664, 3.664, 5.928], "face": "(0001)", "cells_in_the_ending": 1, "outer_planes_before_relaxing": "S, Sn at 1.5 Å, S at 2.9 Å", "on_the_relaxed_bare_face": "each element's outermost atom lies at a depth of 0.0 Å for S and 1.5 Å for Sn", "hse06_gap_eV": 2.28, "r2scan_rvv10_gap_without_spin_orbit_coupling_eV": 1.69, "spin_orbit_coupling_included": true, "bare_ionisation_energy_eV": 7.31, "bare_electron_affinity_eV": 5.03}, "film": {"formula": "ZnO", "space_group": "P6_3mc", "lattice_lengths_A": [3.232, 3.232, 5.202], "face": "(0001)A", "cells_in_the_ending": 4, "outer_planes_before_relaxing": "O, Zn₄ at 2.0 Å, O₄ at 2.6 Å", "on_the_relaxed_bare_face": "each element's outermost atom lies at a depth of 0.0 Å for O and 1.1 Å for Zn", "note": "The lattice lengths are the unstrained crystal's, and the bare levels the strained film's.", "hse06_gap_eV": 2.52, "r2scan_rvv10_gap_without_spin_orbit_coupling_eV": 1.19, "spin_orbit_coupling_included": true, "bare_ionisation_energy_eV": 7.56, "bare_electron_affinity_eV": 5.04}, "fit": "4 cells of ZnO(0001)A on 3 of SnS₂(0001), with [2-1-10] along [1-100], in 34.9 Å² and 108 atoms; the film is strained by −1.8% and −1.8% in the plane and +1.8% along its normal", "values": {"valence_offset_eV": -0.91, "conduction_offset_eV": -0.67, "work_of_separation_J_per_m2": 0.53, "shortest_distance_across_A": 1.59, "interface_dipole_eV": -0.67, "alignment": "staggered (type II), with the lower conduction edge in ZnO and the higher valence edge in SnS₂"}, "standard_errors": {"work_of_separation_J_per_m2": 0.02, "valence_offset_eV": 0.9, "conduction_offset_eV": 0.9, "interface_dipole_eV": 0.17, "shortest_distance_across_A": 0.53}, "definitions": {"valence_offset_eV": "The film's valence edge less the substrate's.", "conduction_offset_eV": "The film's conduction edge less the substrate's.", "work_of_separation_J_per_m2": "The energy to part the interface into two relaxed slabs, with the film still strained.", "shortest_distance_across_A": "The shortest distance between an atom of the substrate and one of the film.", "interface_dipole_eV": "How far joining raises the film's levels against the substrate's, from where a common vacuum level puts them.", "standard_errors": "Rough allowances for tied endings, a field in a slab, charge in r²SCAN's bands or a semimetal's gap on the k-mesh. They aren't statistical, and leave out the method's own error."}, "search": ["the learned potential PET-MAD, with D3's dispersion, relaxed 32 placings of 2 pairs of endings, and has a work of separation of 0.68 J/m² for this one", "SnS₂ ends, before relaxing and in one cell of its face, in S, Sn at 1.5 Å, S at 2.9 Å", "ZnO(0001)A is made neutral by a partly filled outer plane, and ends, before relaxing and in 4 cells of its face, in O, Zn₄ at 2.0 Å, O₄ at 2.6 Å"], "other_endings": ["in the same DFT with ZnO ending in Zn₃, O₄ at 0.6 Å, Zn₄ at 2.6 Å, which ranks 0.01 J/m² behind: valence offset +0.89 eV, conduction offset +1.13 eV, dipole −0.33 eV and work of separation 0.50 J/m², with a bare ionisation energy of 6.09 eV for ZnO and Zn–S nearest across (its joined cell's furthest atom, of Zn, moved 0.42 Å; less sure, for next to no gap in the joined cell)", "another pair of endings ties with the first, in this ranking or in the potential's alone, so its values could have come first"], "bonding": "shortest distance across 1.59 Å (O–S, the film's atom first); contacts within 1.17 times their covalent radii and 0.7 Å of both atoms' shortest: O–S 2.9 per nm² at 1.59 Å, Zn–S 5.7 per nm² at 2.35 Å", "structure": {"cell_A": [[0.0, 6.346, 0.0], [-5.496, -3.173, 0.0], [0.0, 0.0, 60.48]], "symbols": "S Sn S S Sn S S Sn S S Sn S S Sn S S Sn S S Sn S S Sn S S Sn S S Sn S S Sn S S Sn S O O O Zn Zn Zn Zn O O O O Zn Zn Zn Zn O O O O Zn Zn Zn Zn O O O O Zn Zn Zn Zn O O O O Zn Zn Zn Zn O O O O Zn Zn Zn Zn O O O O Zn Zn Zn Zn O O O O Zn Zn Zn Zn O O O O Zn Zn Zn Zn O", "substrate_atoms": 36, "positions_from_the_learned_potential_A": [[-1.83, 1.06, 7.87], [-3.66, 0.0, 9.33], [-3.66, 2.12, 10.8], [-1.83, 1.06, 13.8], [-3.66, 0.0, 15.26], [-3.66, 2.12, 16.72], [-1.83, 1.06, 19.72], [-3.66, 0.0, 21.19], [-3.66, 2.12, 22.65], [-1.9, 1.01, 25.5], [-3.63, 0.01, 27.07], [-3.77, 2.26, 28.54], [-3.66, -2.11, 7.87], [-5.49, -3.17, 9.33], [-0.0, 2.12, 10.8], [-3.66, -2.12, 13.8], [0.0, 0.0, 15.26], [0.0, 2.12, 16.72], [-3.66, -2.12, 19.72], [0.0, 0.0, 21.19], [0.0, 2.12, 22.65], [-3.76, -2.08, 25.55], [-0.07, 6.25, 26.9], [-0.6, 1.76, 28.69], [-5.49, 1.06, 7.87], [-1.83, 3.18, 9.33], [-1.83, -1.05, 10.8], [0.0, 4.23, 13.8], [-1.83, 3.17, 15.26], [-1.83, 5.29, 16.72], [0.0, 4.23, 19.72], [-1.83, 3.17, 21.19], [-1.83, 5.29, 22.65], [-0.01, 4.12, 25.55], [-1.95, 3.16, 26.9], [-1.75, 5.13, 28.55], [-0.42, 6.0, 52.6], [-3.21, 4.39, 52.61], [-3.22, 1.27, 52.61], [-1.49, 1.03, 51.99], [-1.49, 4.63, 51.98], [-4.11, 2.83, 52.04], [-3.87, -0.35, 51.98], [-1.36, 1.25, 50.05], [-1.36, 4.4, 50.05], [-4.11, 2.83, 50.0], [-4.13, -0.35, 50.05], [-0.45, 2.82, 49.35], [-0.43, 6.0, 49.36], [-3.21, 4.4, 49.36], [-3.21, 1.25, 49.36], [-0.45, 2.83, 47.39], [-0.45, 6.0, 47.39], [-3.2, 4.41, 47.39], [-3.2, 1.24, 47.39], [-1.37, 1.24, 46.71], [-1.37, 4.41, 46.71], [-4.11, 2.83, 46.71], [-4.11, -0.35, 46.71], [-1.36, 1.24, 44.75], [-1.36, 4.41, 44.75], [-4.11, 2.83, 44.75], [-4.11, -0.35, 44.75], [-0.45, 2.83, 44.06], [-0.45, 6.0, 44.06], [-3.2, 4.41, 44.06], [-3.2, 1.24, 44.06], [-0.45, 2.83, 42.1], [-0.45, 6.0, 42.1], [-3.2, 4.41, 42.1], [-3.2, 1.24, 42.1], [-1.37, 1.24, 41.42], [-1.37, 4.41, 41.42], [-4.11, 2.83, 41.42], [-4.11, -0.35, 41.42], [-1.36, 1.24, 39.45], [-1.36, 4.41, 39.45], [-4.11, 2.83, 39.45], [-4.11, -0.35, 39.45], [-0.45, 2.83, 38.77], [-0.45, 6.0, 38.77], [-3.2, 4.41, 38.77], [-3.2, 1.24, 38.77], [-0.45, 2.83, 36.8], [-0.45, 6.0, 36.8], [-3.2, 4.41, 36.8], [-3.2, 1.24, 36.8], [-1.37, 1.24, 36.12], [-1.37, 4.41, 36.12], [-4.11, 2.83, 36.12], [-4.11, -0.35, 36.12], [-1.34, 1.25, 34.13], [-1.37, 4.44, 34.14], [-4.09, 2.82, 34.13], [-4.11, -0.35, 34.14], [-0.45, 2.86, 33.53], [-0.43, 6.01, 33.5], [-3.19, 4.41, 33.49], [-3.18, 1.23, 33.51], [-0.46, 2.93, 31.54], [-0.38, 6.03, 31.49], [-3.21, 4.41, 31.48], [-3.14, 1.2, 31.5], [-1.3, 1.29, 30.94], [-1.37, 4.48, 30.85], [-4.06, 2.8, 30.84], [-4.12, -0.34, 30.89], [-4.69, -0.61, 28.94]], "relaxed_positions_A": [[-1.83, 1.06, 7.87], [-3.66, 0.0, 9.33], [-3.66, 2.12, 10.8], [-1.83, 1.06, 13.8], [-3.66, 0.0, 15.26], [-3.66, 2.12, 16.72], [-1.83, 1.06, 19.72], [-3.66, 0.0, 21.19], [-3.66, 2.12, 22.65], [-1.73, 1.03, 25.82], [-3.69, -0.09, 27.15], [-3.64, 2.27, 28.83], [-3.66, -2.11, 7.87], [-5.49, -3.17, 9.33], [-0.0, 2.12, 10.8], [-3.66, -2.12, 13.8], [0.0, 0.0, 15.26], [0.0, 2.12, 16.72], [-3.66, -2.12, 19.72], [0.0, 0.0, 21.19], [0.0, 2.12, 22.65], [-3.67, -2.34, 25.69], [0.05, 6.21, 27.19], [-0.4, 1.78, 28.98], [-5.49, 1.06, 7.87], [-1.83, 3.18, 9.33], [-1.83, -1.05, 10.8], [0.0, 4.23, 13.8], [-1.83, 3.17, 15.26], [-1.83, 5.29, 16.72], [0.0, 4.23, 19.72], [-1.83, 3.17, 21.19], [-1.83, 5.29, 22.65], [-0.13, 4.24, 25.66], [-1.83, 3.16, 27.17], [-1.6, 5.08, 28.8], [-0.33, 6.17, 52.92], [-3.12, 4.56, 52.92], [-3.12, 1.44, 52.92], [-1.4, 1.2, 52.3], [-1.4, 4.8, 52.3], [-4.02, 3.0, 52.36], [-3.78, -0.18, 52.3], [-1.27, 1.42, 50.36], [-1.27, 4.57, 50.36], [-4.02, 3.0, 50.32], [-4.04, -0.17, 50.36], [-0.36, 2.99, 49.66], [-0.34, 6.17, 49.67], [-3.11, 4.57, 49.67], [-3.11, 1.43, 49.67], [-0.36, 3.0, 47.71], [-0.36, 6.17, 47.71], [-3.11, 4.58, 47.71], [-3.11, 1.41, 47.71], [-1.27, 1.41, 47.02], [-1.27, 4.58, 47.02], [-4.02, 3.0, 47.02], [-4.02, -0.17, 47.02], [-1.27, 1.41, 45.06], [-1.27, 4.58, 45.06], [-4.02, 3.0, 45.06], [-4.02, -0.18, 45.06], [-0.36, 3.0, 44.38], [-0.36, 6.17, 44.38], [-3.11, 4.58, 44.38], [-3.11, 1.41, 44.38], [-0.36, 3.0, 42.41], [-0.36, 6.17, 42.41], [-3.11, 4.58, 42.41], [-3.11, 1.41, 42.41], [-1.27, 1.41, 41.73], [-1.27, 4.58, 41.73], [-4.02, 3.0, 41.73], [-4.02, -0.17, 41.73], [-1.27, 1.41, 39.76], [-1.27, 4.58, 39.76], [-4.02, 3.0, 39.76], [-4.02, -0.18, 39.76], [-0.36, 3.0, 39.08], [-0.36, 6.17, 39.08], [-3.11, 4.58, 39.08], [-3.11, 1.41, 39.08], [-0.36, 3.0, 37.12], [-0.36, 6.17, 37.12], [-3.11, 4.58, 37.12], [-3.11, 1.41, 37.12], [-1.27, 1.41, 36.43], [-1.27, 4.58, 36.43], [-4.02, 3.0, 36.43], [-4.02, -0.17, 36.43], [-1.26, 1.41, 34.46], [-1.26, 4.63, 34.48], [-4.01, 3.0, 34.47], [-4.02, -0.17, 34.46], [-0.37, 3.03, 33.82], [-0.33, 6.19, 33.75], [-3.09, 4.58, 33.8], [-3.09, 1.41, 33.8], [-0.43, 3.07, 31.87], [-0.29, 6.21, 31.77], [-3.07, 4.57, 31.84], [-3.09, 1.4, 31.82], [-1.28, 1.44, 31.16], [-1.26, 4.65, 31.08], [-3.96, 3.04, 31.03], [-4.06, -0.17, 31.27], [-4.47, -0.92, 29.5]], "largest_force_eV_per_A": 0.076}, "notes_on_the_results": {"warnings": ["The slab of ZnO carries a field, by which its levels are put 0.31 eV lower at the interface than in its middle. The values are less sure for that.", "ZnO's bare levels, and so the dipole, are those of its partly filled plane, and may be far from a real surface's. So may the line-up, where the crystals hardly bond.", "Alone, the slab of ZnO has rearranged, moving an atom of O by 2.0 Å. Its bare levels are that slab's, and the work is measured against it."]}, "run_times": ["structure search with the learned potential PET-MAD and D3 (108 atoms): 183 s on 16 vCPUs (AMD EPYC).", "r²SCAN+rVV10 potentials and edges of a bulk crystal in our DFT code, 2 runs (3 to 4 atoms): 4 s each on 16 vCPUs (AMD EPYC).", "HSE06 band edges of a bulk crystal in our DFT code, 2 runs (3 to 4 atoms): 7 to 13 s each on 16 vCPUs (Intel Xeon).", "r²SCAN+rVV10 relaxation of a slab in our DFT code, 5 runs (36 to 108 atoms): 23 to 854 s each on 16 vCPUs (AMD EPYC).", "r²SCAN+rVV10 single point of a slab in our DFT code, 5 runs (36 to 108 atoms): 14 to 150 s each on 16 vCPUs (AMD EPYC)."]}